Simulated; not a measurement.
{"formula": "FrPtTl", "space_group": "C2/m", "property": "orbital make-up of the electronic states", "method": {"name": "r²SCAN, with Löwdin's projections of the states", "program": "our DFT code", "known_error": "In our tests on 61 crystals, our DFT code and VASP agreed within 0.05 eV on a centre and 1 point on a share nine times in ten, but another choice of orbitals often changes a share by 10 to 60% of itself, and typically moves a centre by 0.1 eV, or by 0.3 for an early metal's d and 0.7 for a metal's p."}, "notes": ["Our DFT code projects the states on free atoms' orbitals, made orthogonal by Löwdin's method, and our own script averages over energy, so counts and shares are approximate.", "A shell's centre is the mean energy of the middle 80% of its filled states, over all its element's atoms, and its marks are the means around their 10% and 90% points. Its count includes its share of the bonds, so a formally empty shell has one too.", "Energies are from the Fermi level, and states are counted down to −12 eV, or −17 for Tl 6s and Tl 6p. A shell may have gaps between its marks, so its centre is a mean and needn't be a level. Weight in a distant band can pull a mark far out, and the centre too.", "Densities of states are of both spins, and are converged to about 5%, except beside narrow peaks and in dips. Those at the Fermi level are averaged over about 0.1 eV, so beside a steep edge they take in its tail.", "The empty d shell of Fr isn't projected on, though those of Ca, Sr and Ba are. So the other atoms' figures take in part of that weight, and can read up to about a fifth higher than they would beside one of those three.", "The rest of the states lies in shells that aren't named, such as most elements' outer s, or in no orbital, as between the atoms. Most metals' empty p shells aren't projected on, so their neighbours' counts and shares take in part of that weight.", "These states are calculated without spin–orbit coupling, which would split Pt 5d and Tl 6p.", "The remaining notes are on the crystal's structure and ground state.", "Nearly all the compounds of Fr from which the hull is built are copies of like elements' compounds, so a missing competing phase is likelier than usual."], "structure": {"cell": {"a": 12.913, "b": 4.511, "c": 8.835, "beta": 126.27}, "sites": [["Fr", "4i", 0.0755, 0, 0.3428], ["Pt", "4i", 0.3846, 0, 0.958], ["Tl", "4i", 0.2756, 0, 0.1625]], "relaxed_in": "r²SCAN", "starting_structure": "a guess, made by putting other elements into another crystal's structure, with its cell estimated from like compounds, by learned potentials and a fit to DFT's volumes"}, "values": {"filled_shells": {"Pt 5d": {"electrons_per_atom": 9.2, "centre_eV": -2.39, "lower_mark_eV": -3.8, "upper_mark_eV": -1.3}, "Tl 6s": {"electrons_per_atom": 1.6, "centre_eV": -6.22, "lower_mark_eV": -8.5, "upper_mark_eV": -1.8}, "Tl 6p": {"electrons_per_atom": 1.7, "centre_eV": -2.74, "lower_mark_eV": -8.1, "upper_mark_eV": -0.3}}, "states_at_the_fermi_level_per_eV_per_atom": 0.48, "mean_states_per_eV_per_atom_in_ranges_from_the_fermi_level": {"−1.5 to 0 eV": 0.45, "−0.3 to 0 eV": 0.49, "0 to 0.3 eV": 0.46, "0 to 1.5 eV": 0.5}, "shares_at_the_fermi_level_percent": {"Tl 6p": 50, "Pt 5d": 20, "Tl 6s": 7, "the rest": 23}, "states_at_the_fermi_level_per_eV_per_atom_of_its_element": {"Pt 5d": 0.29, "Tl 6s": 0.1, "Tl 6p": 0.72}}, "ground_state": {"method": "r²SCAN", "program": "our DFT code", "energy_above_hull_meV_per_atom": 30, "magnetic_order": "none"}, "notes_on_the_results": {"notes": ["Within 1.5 eV of the Fermi level the density of states, per eV and atom and averaged over about 0.1 eV, is highest (0.87) at the lower end of that range. Within 1.5 eV of the Fermi level it is lowest (0.23) at −0.60 eV."]}, "run_times": {"this_property": ["Our DFT code, r²SCAN single point with density of states (6 atoms, 9×9×9 k-mesh, 16×16×16 k-mesh for the density of states): 63 s on 16 vCPUs (AMD EPYC)."]}}